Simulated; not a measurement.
{"solid": "Rh2O3", "about": "A crystal that was tested as a rival to conductors in their atomic layer deposition. It may be unstable, or no solid at these temperatures. It was relaxed from 3 structures of databases, of which the lowest goes on, with no shaking. No other forms were searched, so this needn't be the lowest or the usual one.", "method": "Plane-wave PAW DFT, with no Hubbard U or spin–orbit coupling. rev-vdW-DF2 made the structures, and the other functionals are single points on those. Each energy had a search for lower electronic states, and is extrapolated to no smearing. optB88-vdW is close kin to rev-vdW-DF2, so their agreement shows little, and RPBE has no dispersion, which leaves layered and molecular crystals strained or unbound. Every functional's thermal terms come from rev-vdW-DF2's harmonic phonons (by phonopy), at a fixed volume, with no electronic, magnetic or configurational entropy. Melting, sublimation and other changes of phase are ignored.", "lab_check": "This sort of solid hasn't been checked against measurements here.", "formation_in_eV_an_atom": {"from": "solid Rh and O₂ as an ideal gas at 1 bar", "static_energy": {"rev-vdW-DF2": -0.824, "r²SCAN+rVV10": -0.948, "optB88-vdW": -0.906, "RPBE": -0.49}, "agreement_on_that": "The methods agree on the sign, and range over 0.46 eV an atom, or 58% of their mean.", "enthalpy_at_298_K": {"rev-vdW-DF2": -0.81, "r²SCAN+rVV10": -0.934, "optB88-vdW": -0.891, "RPBE": -0.475}, "free_energy_at_200_°C": {"rev-vdW-DF2": -0.522, "r²SCAN+rVV10": -0.646, "optB88-vdW": -0.603, "RPBE": -0.188}, "free_energy_at_300_°C": {"rev-vdW-DF2": -0.462, "r²SCAN+rVV10": -0.586, "optB88-vdW": -0.544, "RPBE": -0.128}, "free_energy_at_400_°C": {"rev-vdW-DF2": -0.403, "r²SCAN+rVV10": -0.527, "optB88-vdW": -0.484, "RPBE": -0.069}}, "in_rev-vdW-DF2": {"space_group": "Pbcn (60)", "volume_in_Å³_an_atom": 10.24, "shortest_distances_in_Å": {"O–O": 2.655, "O–Rh": 1.996, "Rh–Rh": 2.841}, "structure": {"cell": {"a_Å": 7.287, "b_Å": 5.207, "c_Å": 5.396, "alpha": 90.0, "beta": 90.0, "gamma": 90.0}, "fractional_positions": "Rh 0.1073 0.7498 0.0302; Rh 0.8927 0.7498 0.4698; Rh 0.3927 0.7502 0.5302; Rh 0.6073 0.7502 0.9698; Rh 0.8927 0.2502 0.9698; Rh 0.1073 0.2502 0.5302; Rh 0.6073 0.2498 0.4698; Rh 0.3927 0.2498 0.0302; O 0.0000 0.0499 0.2500; O 0.5000 0.4501 0.7500; O 0.0000 0.9501 0.7500; O 0.5000 0.5499 0.2500; O 0.8487 0.6067 0.1129; O 0.1513 0.6067 0.3871; O 0.6513 0.8933 0.6129; O 0.3487 0.8933 0.8871; O 0.1513 0.3933 0.8871; O 0.8487 0.3933 0.6129; O 0.3487 0.1067 0.3871; O 0.6513 0.1067 0.1129"}, "other_forms": [{"space_group": "Pbca (61)", "higher_by_eV_an_atom": 0.005}, {"space_group": "R-3c (167)", "higher_by_eV_an_atom": 0.016}], "phonons": {"atoms_in_the_supercell": 80, "highest_in_cm⁻¹_with_no_LO–TO_splitting": 636, "zero_point_energy_in_eV_an_atom": 0.074, "entropy_at_298_K_in_J/K_a_mole_of_formula_units": 76.8}}, "Kohn–Sham_gap_in_eV_on_the_k-mesh,_which_can_miss_the_band_edges_or_a_crossing": {"rev-vdW-DF2": 0.59, "r²SCAN+rVV10": 0.94, "optB88-vdW": 0.63, "RPBE": 0.58}, "run_times": ["rev-vdW-DF2 relaxation of a crystal, 3 runs (10 to 40 atoms): 6 to 12 s each on 16 vCPUs (AMD EPYC).", "rev-vdW-DF2 single point, with a search for lower electronic states, 3 runs (10 to 40 atoms): 11 to 27 s each on 16 vCPUs (AMD EPYC).", "r²SCAN+rVV10 single point, with a search for lower electronic states (20 atoms): 30 s on 16 vCPUs (AMD EPYC).", "optB88-vdW single point, with a search for lower electronic states (20 atoms): 16 s on 16 vCPUs (AMD EPYC).", "RPBE single point, with a search for lower electronic states (20 atoms): 10 s on 16 vCPUs (AMD EPYC).", "rev-vdW-DF2 forces for phonopy's finite displacements, in the DFT code (80 atoms): 129 s on 16 vCPUs (AMD EPYC)."]}